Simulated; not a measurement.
{"series": "Selective deposition: HfCl₄ [hafnium tetrachloride] on a layer of HBpin [pinacolborane] on each surface", "what_changes": "the surface", "about": "These values are gathered from the members' own records, and the series may have further members that aren't given here. A pair of members is compared in the methods that have both. The methods disagree on it if two put it in opposite orders, each by more than any stated margin, and it's otherwise too close to tell if one is within that margin. Signs are counted likewise. A percentage is null where the mean size is within the margin. Agreement between methods doesn't show that they're right.", "quantities": [{"quantity": "the whole precursor's adsorption energy on the full layer, in eV", "methods_and_checks": ["Plane-wave PAW DFT on slabs in the DFT code. Learned potentials proposed the structures, r²SCAN+rVV10 converged them, and any other method is a single point on those. Energies have no zero-point terms. Each member has the fastest of its searched reactions, by transition-state theory at 250 °C and 10 Pa, so the sort can change along the series. A product can fall back until its by-product leaves, or until a further step uses it up, which is assumed to take a second. An H atom that splits off an arriving molecule on a metal is assumed not to return. The layer is one packing in a small periodic cell, on an ideal slab, and a missing molecule repeats in every cell. A real layer has a range of gaps, and boundaries and dirt, and can spread aside to make room. A co-reactant can also change it, as by hydrolysing a silane's remaining ligands. So these numbers don't say whether a real film grows. No barrier in a layer has been checked against a measurement. Forty cases on layers were searched again, from another seed and with twice the effort. In r²SCAN+rVV10, 76 bound states moved by 0.06 eV on average (5% of the binding), and three were lower by 0.2 to 0.9 eV. 126 reactions' tops moved by 0.15 eV (13% of their mean distance from the gas's level): 12 were lower by 0.2 to 1.3 eV, and 14 higher by 0.2 to 1.0. So the fastest rate at 250 °C moved over a hundredfold on 17 of 75 faces. Both searches share their potentials and their rules for sites, and can miss the same path. These are calculated steps on ideal slabs, and no forecast of whether or where a film grows, even where the methods agree. A rule that we built on such steps called 22 of 50 published cases of selective deposition rightly (44%), where always saying “no selectivity” gets 25."], "members": [{"member": "amorphous HfO₂ with 6.7 OH per nm²", "r²SCAN+rVV10": -0.44, "rev-vdW-DF2": -0.39, "optB88-vdW": -0.59, "HSE06-D3(BJ)": -0.52, "ωB97M-V": -0.5}, {"member": "amorphous Si₃N₄ with 4.3 NH₂ and 4.3 NH per nm²", "r²SCAN+rVV10": -1.62, "rev-vdW-DF2": -1.31, "optB88-vdW": -1.62, "HSE06-D3(BJ)": -1.88, "ωB97M-V": -1.94}, {"member": "bare Cu(111)", "r²SCAN+rVV10": -0.35, "rev-vdW-DF2": -0.3, "optB88-vdW": -0.46}, {"member": "bare W(110)", "note": "It binds more strongly beyond a barrier to its entry.", "r²SCAN+rVV10": -0.44, "rev-vdW-DF2": -0.39, "optB88-vdW": -0.58}], "agreement": {"margin": 0.1, "all methods": {"on_each_member's_sign": {"agree": 4, "disagree": 0}, "on_each_pair's_order": {"agree": 3, "disagree": 0, "too_close_to_tell": 3}}, "rev-vdW-DF2 against r²SCAN+rVV10": {"on_each_member's_sign": {"agree": 4, "disagree": 0}, "on_each_pair's_order": {"agree": 3, "disagree": 0, "too_close_to_tell": 3}, "mean_difference": 0.115, "mean_absolute_difference_as_percent_of_the_mean_size": 16.1, "mean_absolute_difference_in_changes_between_members_as_percent_of_their_mean_size": 20.5}, "optB88-vdW against r²SCAN+rVV10": {"on_each_member's_sign": {"agree": 4, "disagree": 0}, "on_each_pair's_order": {"agree": 3, "disagree": 0, "too_close_to_tell": 3}, "mean_difference": -0.1, "mean_absolute_difference_as_percent_of_the_mean_size": 14.0, "mean_absolute_difference_in_changes_between_members_as_percent_of_their_mean_size": 12.6}, "HSE06-D3(BJ) against r²SCAN+rVV10": {"on_each_member's_sign": {"agree": 2, "disagree": 0}, "on_each_pair's_order": {"agree": 1, "disagree": 0}, "mean_difference": -0.17, "mean_absolute_difference_as_percent_of_the_mean_size": 16.5, "mean_absolute_difference_in_changes_between_members_as_percent_of_their_mean_size": 15.3}, "ωB97M-V against r²SCAN+rVV10": {"on_each_member's_sign": {"agree": 2, "disagree": 0}, "on_each_pair's_order": {"agree": 1, "disagree": 0}, "mean_difference": -0.19, "mean_absolute_difference_as_percent_of_the_mean_size": 18.4, "mean_absolute_difference_in_changes_between_members_as_percent_of_their_mean_size": 22.0}}}, {"quantity": "the energy of the fastest reaction's top on the full layer, from the reactants, in eV", "methods_and_checks": ["Plane-wave PAW DFT on slabs in the DFT code. Learned potentials proposed the structures, r²SCAN+rVV10 converged them, and any other method is a single point on those. Energies have no zero-point terms. Each member has the fastest of its searched reactions, by transition-state theory at 250 °C and 10 Pa, so the sort can change along the series. A product can fall back until its by-product leaves, or until a further step uses it up, which is assumed to take a second. An H atom that splits off an arriving molecule on a metal is assumed not to return. The layer is one packing in a small periodic cell, on an ideal slab, and a missing molecule repeats in every cell. A real layer has a range of gaps, and boundaries and dirt, and can spread aside to make room. A co-reactant can also change it, as by hydrolysing a silane's remaining ligands. So these numbers don't say whether a real film grows. No barrier in a layer has been checked against a measurement. Forty cases on layers were searched again, from another seed and with twice the effort. In r²SCAN+rVV10, 76 bound states moved by 0.06 eV on average (5% of the binding), and three were lower by 0.2 to 0.9 eV. 126 reactions' tops moved by 0.15 eV (13% of their mean distance from the gas's level): 12 were lower by 0.2 to 1.3 eV, and 14 higher by 0.2 to 1.0. So the fastest rate at 250 °C moved over a hundredfold on 17 of 75 faces. Both searches share their potentials and their rules for sites, and can miss the same path. These are calculated steps on ideal slabs, and no forecast of whether or where a film grows, even where the methods agree. A rule that we built on such steps called 22 of 50 published cases of selective deposition rightly (44%), where always saying “no selectivity” gets 25."], "members": [{"member": "amorphous HfO₂ with 6.7 OH per nm²", "note": "O–[C₆H₁₂BO₂]* + HfCl₄ → O–HfCl₃* + [C₆H₁₂BO₂]Cl, where the inhibitor's group is in square brackets. Somewhere on its path other bonds changed too, or an inhibitor was pushed up.", "rev-vdW-DF2": 1.18, "optB88-vdW": 0.97, "HSE06-D3(BJ)": 1.08, "ωB97M-V": 0.94}, {"member": "amorphous Si₃N₄ with 4.3 NH₂ and 4.3 NH per nm²", "note": "N–H* + HfCl₄ → N–HfCl₃* + HCl.", "r²SCAN+rVV10": -0.35, "rev-vdW-DF2": -0.14, "optB88-vdW": -0.41, "HSE06-D3(BJ)": -0.61, "ωB97M-V": -0.45}, {"member": "bare Cu(111)", "note": "[C₆H₁₂BO₂]* + HfCl₄ → Cl* + [C₆H₁₂BO₂]HfCl₃*, where the inhibitor's group is in square brackets. Its top is a constrained structure, and no saddle. Somewhere on its path other bonds changed too, or an inhibitor was pushed up.", "r²SCAN+rVV10": 1.17, "rev-vdW-DF2": 1.62, "optB88-vdW": 1.45}, {"member": "bare W(110)", "note": "HfCl₄ → HfCl₃* + Cl*. Its top is a constrained structure, and no saddle. Somewhere on its path inhibitors have moved across the face, with no barrier calculated for that.", "r²SCAN+rVV10": 0.38, "rev-vdW-DF2": 0.68, "optB88-vdW": 0.53}]}, {"quantity": "the whole precursor's adsorption energy on the layer with one molecule missing, in eV", "methods_and_checks": ["Plane-wave PAW DFT on slabs in the DFT code. Learned potentials proposed the structures, r²SCAN+rVV10 converged them, and any other method is a single point on those. Energies have no zero-point terms. Each member has the fastest of its searched reactions, by transition-state theory at 250 °C and 10 Pa, so the sort can change along the series. A product can fall back until its by-product leaves, or until a further step uses it up, which is assumed to take a second. An H atom that splits off an arriving molecule on a metal is assumed not to return. The layer is one packing in a small periodic cell, on an ideal slab, and a missing molecule repeats in every cell. A real layer has a range of gaps, and boundaries and dirt, and can spread aside to make room. A co-reactant can also change it, as by hydrolysing a silane's remaining ligands. So these numbers don't say whether a real film grows. No barrier in a layer has been checked against a measurement. Forty cases on layers were searched again, from another seed and with twice the effort. In r²SCAN+rVV10, 76 bound states moved by 0.06 eV on average (5% of the binding), and three were lower by 0.2 to 0.9 eV. 126 reactions' tops moved by 0.15 eV (13% of their mean distance from the gas's level): 12 were lower by 0.2 to 1.3 eV, and 14 higher by 0.2 to 1.0. So the fastest rate at 250 °C moved over a hundredfold on 17 of 75 faces. Both searches share their potentials and their rules for sites, and can miss the same path. These are calculated steps on ideal slabs, and no forecast of whether or where a film grows, even where the methods agree. A rule that we built on such steps called 22 of 50 published cases of selective deposition rightly (44%), where always saying “no selectivity” gets 25."], "members": [{"member": "amorphous HfO₂ with 6.7 OH per nm²", "note": "It binds more strongly beyond a barrier to its entry.", "r²SCAN+rVV10": -0.59, "rev-vdW-DF2": -0.53, "optB88-vdW": -0.8, "HSE06-D3(BJ)": -0.76, "ωB97M-V": -0.66}, {"member": "amorphous Si₃N₄ with 4.3 NH₂ and 4.3 NH per nm²", "r²SCAN+rVV10": -2.05, "rev-vdW-DF2": -1.79, "optB88-vdW": -2.04, "HSE06-D3(BJ)": -2.31, "ωB97M-V": -2.21}, {"member": "bare Cu(111)", "r²SCAN+rVV10": -1.62, "rev-vdW-DF2": -1.1, "optB88-vdW": -1.31}, {"member": "bare W(110)", "r²SCAN+rVV10": -3.06, "rev-vdW-DF2": -2.7, "optB88-vdW": -2.8}], "agreement": {"margin": 0.1, "all methods": {"on_each_member's_sign": {"agree": 4, "disagree": 0}, "on_each_pair's_order": {"agree": 6, "disagree": 0}}, "rev-vdW-DF2 against r²SCAN+rVV10": {"on_each_member's_sign": {"agree": 4, "disagree": 0}, "on_each_pair's_order": {"agree": 6, "disagree": 0}, "mean_difference": 0.3, "mean_absolute_difference_as_percent_of_the_mean_size": 16.4, "mean_absolute_difference_in_changes_between_members_as_percent_of_their_mean_size": 18.9}, "optB88-vdW against r²SCAN+rVV10": {"on_each_member's_sign": {"agree": 4, "disagree": 0}, "on_each_pair's_order": {"agree": 6, "disagree": 0}, "mean_difference": 0.0925, "mean_absolute_difference_as_percent_of_the_mean_size": 10.8, "mean_absolute_difference_in_changes_between_members_as_percent_of_their_mean_size": 23.1}, "HSE06-D3(BJ) against r²SCAN+rVV10": {"on_each_member's_sign": {"agree": 2, "disagree": 0}, "on_each_pair's_order": {"agree": 1, "disagree": 0}, "mean_difference": -0.215, "mean_absolute_difference_as_percent_of_the_mean_size": 16.3, "mean_absolute_difference_in_changes_between_members_as_percent_of_their_mean_size": 6.2}, "ωB97M-V against r²SCAN+rVV10": {"on_each_member's_sign": {"agree": 2, "disagree": 0}, "on_each_pair's_order": {"agree": 1, "disagree": 0}, "mean_difference": -0.115, "mean_absolute_difference_as_percent_of_the_mean_size": 8.7, "mean_absolute_difference_in_changes_between_members_as_percent_of_their_mean_size": 6.2}}}, {"quantity": "the energy of the fastest reaction's top on the layer with one molecule missing, from the reactants, in eV", "methods_and_checks": ["Plane-wave PAW DFT on slabs in the DFT code. Learned potentials proposed the structures, r²SCAN+rVV10 converged them, and any other method is a single point on those. Energies have no zero-point terms. Each member has the fastest of its searched reactions, by transition-state theory at 250 °C and 10 Pa, so the sort can change along the series. A product can fall back until its by-product leaves, or until a further step uses it up, which is assumed to take a second. An H atom that splits off an arriving molecule on a metal is assumed not to return. The layer is one packing in a small periodic cell, on an ideal slab, and a missing molecule repeats in every cell. A real layer has a range of gaps, and boundaries and dirt, and can spread aside to make room. A co-reactant can also change it, as by hydrolysing a silane's remaining ligands. So these numbers don't say whether a real film grows. No barrier in a layer has been checked against a measurement. Forty cases on layers were searched again, from another seed and with twice the effort. In r²SCAN+rVV10, 76 bound states moved by 0.06 eV on average (5% of the binding), and three were lower by 0.2 to 0.9 eV. 126 reactions' tops moved by 0.15 eV (13% of their mean distance from the gas's level): 12 were lower by 0.2 to 1.3 eV, and 14 higher by 0.2 to 1.0. So the fastest rate at 250 °C moved over a hundredfold on 17 of 75 faces. Both searches share their potentials and their rules for sites, and can miss the same path. These are calculated steps on ideal slabs, and no forecast of whether or where a film grows, even where the methods agree. A rule that we built on such steps called 22 of 50 published cases of selective deposition rightly (44%), where always saying “no selectivity” gets 25."], "members": [{"member": "amorphous HfO₂ with 6.7 OH per nm²", "note": "O–H* + HfCl₄ → O–HfCl₃* + HCl. Its top is a constrained structure, and no saddle. Somewhere on its path other bonds changed too, or an inhibitor was pushed up.", "r²SCAN+rVV10": -0.58, "rev-vdW-DF2": -0.25, "optB88-vdW": -0.62, "HSE06-D3(BJ)": -0.7, "ωB97M-V": -0.78}, {"member": "amorphous Si₃N₄ with 4.3 NH₂ and 4.3 NH per nm²", "note": "N–H* + HfCl₄ → N–HfCl₃* + HCl.", "r²SCAN+rVV10": -1.22, "rev-vdW-DF2": -0.97, "optB88-vdW": -1.19, "HSE06-D3(BJ)": -1.43, "ωB97M-V": -1.29}, {"member": "bare Cu(111)", "note": "HfCl₄ → HfCl₃* + Cl*. Somewhere on its path inhibitors have moved across the face, with no barrier calculated for that.", "r²SCAN+rVV10": -1.37, "rev-vdW-DF2": -0.86, "optB88-vdW": -1.08}, {"member": "bare W(110)", "note": "HfCl₄ → its products* (Hf–Cl parted). It's taken to have no barrier, which DFT didn't test."}], "agreement": {"margin": 0.1, "all methods": {"on_each_member's_sign": {"agree": 3, "disagree": 0}, "on_each_pair's_order": {"agree": 2, "disagree": 1}}, "rev-vdW-DF2 against r²SCAN+rVV10": {"on_each_member's_sign": {"agree": 3, "disagree": 0}, "on_each_pair's_order": {"agree": 2, "disagree": 1}, "mean_difference": 0.363, "mean_absolute_difference_as_percent_of_the_mean_size": 34.4, "mean_absolute_difference_in_changes_between_members_as_percent_of_their_mean_size": 32.9}, "optB88-vdW against r²SCAN+rVV10": {"on_each_member's_sign": {"agree": 3, "disagree": 0}, "on_each_pair's_order": {"agree": 2, "disagree": 1}, "mean_difference": 0.0933, "mean_absolute_difference_as_percent_of_the_mean_size": 11.4, "mean_absolute_difference_in_changes_between_members_as_percent_of_their_mean_size": 41.8}, "HSE06-D3(BJ) against r²SCAN+rVV10": {"on_each_member's_sign": {"agree": 2, "disagree": 0}, "on_each_pair's_order": {"agree": 1, "disagree": 0}, "mean_difference": -0.165, "mean_absolute_difference_as_percent_of_the_mean_size": 18.3, "mean_absolute_difference_in_changes_between_members_as_percent_of_their_mean_size": 14.1}, "ωB97M-V against r²SCAN+rVV10": {"on_each_member's_sign": {"agree": 2, "disagree": 0}, "on_each_pair's_order": {"agree": 1, "disagree": 0}, "mean_difference": -0.135, "mean_absolute_difference_as_percent_of_the_mean_size": 15.0, "mean_absolute_difference_in_changes_between_members_as_percent_of_their_mean_size": 20.3}}}]}